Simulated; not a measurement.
{"series": "Adsorption of H2S and the thiols, RSH, on amorphous SiO₂ with 2.1 OSiMe₃ and 2.1 OH per nm²", "what_changes": "the group R", "about": "These values are gathered from the members' own records, and the series may have further members that aren't given here. A pair of members is compared in the methods that have both. The methods disagree on it if two put it in opposite orders, each by more than any stated margin, and it's otherwise too close to tell if one is within that margin. Signs are counted likewise. A percentage is null where the mean size is within the margin. Agreement between methods doesn't show that they're right.", "quantities": [{"quantity": "adsorption energy, in eV", "methods_and_checks": ["Plane-wave PAW DFT, with one adsorbate in a periodic slab's cell. A learned potential proposed the poses, r²SCAN+rVV10 relaxed the best, and the other functionals took its lowest structure, which they relaxed again on metals and left as it was elsewhere, so another form may be lower in them. Each value is for the lowest structure found in which the adsorbate stays whole, counted from the clean slab and the free adsorbate, and is negative for binding. A member that reacted in every start, or in effect in its lowest structure, is missing. Reactions weren't searched for and no barrier was calculated, so a member with no remark on a lower product may be only metastable too. Members can also differ in their cell, as each one's coverage shows, and unlike surfaces in their slab's thickness and in how fully they're ended."], "members": [{"member": "H2S", "note": "0.7 per nm²; hydrogen-bonded, reaching below the outermost atoms; counted from a metastable form of the clean slab; its class is unchecked against measurements", "r²SCAN+rVV10": -0.34, "rev-vdW-DF2": -0.33, "RPBE-D3": -0.36, "HSE06-D3": -0.39, "ωB97M-V": -0.34}, {"member": "MeSH", "note": "0.7 per nm²; hydrogen-bonded, reaching below the outermost atoms; counted from a metastable form of the clean slab; its class is unchecked against measurements; its own record has a doubt", "r²SCAN+rVV10": -0.52, "rev-vdW-DF2": -0.46, "RPBE-D3": -0.49, "HSE06-D3": -0.54, "ωB97M-V": -0.52}, {"member": "EtSH", "note": "0.7 per nm²; hydrogen-bonded, reaching below the outermost atoms; counted from a metastable form of the clean slab; its class is unchecked against measurements; its own record has a doubt", "r²SCAN+rVV10": -0.56, "rev-vdW-DF2": -0.46, "RPBE-D3": -0.47, "HSE06-D3": -0.58, "ωB97M-V": -0.6}, {"member": "BuSH", "note": "0.7 per nm²; no bond to the surface, reaching below the outermost atoms; counted from a metastable form of the clean slab; its class is unchecked against measurements", "r²SCAN+rVV10": -0.66, "rev-vdW-DF2": -0.58, "RPBE-D3": -0.59, "HSE06-D3": -0.71, "ωB97M-V": -0.73}, {"member": "HexSH", "note": "0.7 per nm²; no bond to the surface, reaching below the outermost atoms; counted from a metastable form of the clean slab; its class is unchecked against measurements", "r²SCAN+rVV10": -0.7, "rev-vdW-DF2": -0.61, "RPBE-D3": -0.62, "HSE06-D3": -0.73, "ωB97M-V": -0.82}, {"member": "PhSH", "note": "0.7 per nm²; hydrogen-bonded, reaching below the outermost atoms; counted from another form of the clean slab, 0.07 eV below its first in r²SCAN+rVV10; its class is unchecked against measurements", "r²SCAN+rVV10": -0.62, "rev-vdW-DF2": -0.58, "RPBE-D3": -0.56, "HSE06-D3": -0.73, "ωB97M-V": -0.66}], "agreement": {"margin": 0.05, "all methods": {"on_each_member's_sign": {"agree": 6, "disagree": 0}, "on_each_pair's_order": {"agree": 11, "disagree": 0, "too_close_to_tell": 4}}, "rev-vdW-DF2 against r²SCAN+rVV10": {"on_each_member's_sign": {"agree": 6, "disagree": 0}, "on_each_pair's_order": {"agree": 11, "disagree": 0, "too_close_to_tell": 4}, "mean_difference": 0.0633, "mean_absolute_difference_as_percent_of_the_mean_size": 11.2, "mean_absolute_difference_in_changes_between_members_as_percent_of_their_mean_size": 27.2}, "RPBE-D3 against r²SCAN+rVV10": {"on_each_member's_sign": {"agree": 6, "disagree": 0}, "on_each_pair's_order": {"agree": 12, "disagree": 0, "too_close_to_tell": 3}, "mean_difference": 0.0517, "mean_absolute_difference_as_percent_of_the_mean_size": 10.3, "mean_absolute_difference_in_changes_between_members_as_percent_of_their_mean_size": 31.1}, "HSE06-D3 against r²SCAN+rVV10": {"on_each_member's_sign": {"agree": 6, "disagree": 0}, "on_each_pair's_order": {"agree": 11, "disagree": 0, "too_close_to_tell": 4}, "mean_difference": -0.0467, "mean_absolute_difference_as_percent_of_the_mean_size": 8.2, "mean_absolute_difference_in_changes_between_members_as_percent_of_their_mean_size": 24.6}, "ωB97M-V against r²SCAN+rVV10": {"on_each_member's_sign": {"agree": 6, "disagree": 0}, "on_each_pair's_order": {"agree": 12, "disagree": 0, "too_close_to_tell": 3}, "mean_difference": -0.045, "mean_absolute_difference_as_percent_of_the_mean_size": 7.9, "mean_absolute_difference_in_changes_between_members_as_percent_of_their_mean_size": 35.5}}}]}